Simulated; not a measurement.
{"title": "Diffusion of S through HfN, as an interstitial", "series": ["Light impurities in HfN, between the sites", "S in conducting nitrides, between the sites"], "method": "Plane-wave PAW DFT in VASP 6.6.1, in a neutral periodic cell of the ideal crystal, of fixed size, with no spin–orbit coupling. The supercells have no spin, though PBEsol tested the guest's main structures for a moment. The learned potentials PET-OMat-S 1.0 and PET-MAD-S 1.6 proposed structures and shaped the optimiser's steps, and give none of the values. r²SCAN relaxed them with quicker settings: a coarse 2×2×2 k-mesh, a smearing of 0.2 eV, a cutoff of 400 eV, and softer PAW datasets, some with fewer semicore shells. Those also gave the guest's force constants, by central differences with the host held still. Its final energies are single points at 500 eV, with the recommended or harder datasets, on a 6×6×6 mesh in the coarse mesh's density (Harris's energy), extrapolated from a smearing of 0.1 eV to none. For those each structure was given any symmetry that it had within 0.1 Å, and stretched to those datasets' lattice, which was relaxed at 800 eV. r²SCAN+rVV10, PBEsol and RPBE gave single points at those structures on the coarse mesh, stretched to each one's own lattice (for r²SCAN+rVV10 only to first order, by the pressure), and take r²SCAN's correction for the mesh and its force constants. Each relaxed its own gases and elements.", "search": "Between them the potentials found 23 forms and tried 173 paths. r²SCAN's runs on those that could matter numbered 28 for single points, 2 for relaxations and 4 for searches for saddles. Each new saddle that converged was followed down to its ends. Twenty random cases were searched again, harder and from another seed but with the same potentials. They gave no path that was over 0.02 eV (1%) lower. The guest may push out a host atom that stays near, but the crystal has no other defect. In a real film, grain boundaries are often much faster than the lattice.", "definitions": "A migration barrier is the highest saddle of the lowest path found on which the guest can travel without end in those directions, over its lowest form. Directions are on the conventional cell's three axes. The diffusivity is a lone interstitial's, from harmonic transition-state theory for each hop found, summed over the crystal's network of them. It counts only the guest's own vibrations, and leaves out the host's, tunnelling, recrossing, expansion, melting and changes of phase. The theory fails where a barrier is under a few kT, and an error of 0.1 eV is 0.75 decades at 400 °C. The activation energy and D₀ are those of the tangent to ln D against 1/kT. The permeability is the interstitials' steady flux times a film's thickness, with 1 bar of each named gas on one side and no guest on the other. It assumes a dilute solution, surfaces in equilibrium with the gases, and that no compound of the guest forms, so under a reactive gas it's only a coefficient, to be scaled down to the guest's real activity. A relaxation volume is the defect's swelling of the crystal at a fixed shape: the rise in the cell's pressure times its volume, over the bulk modulus for an even scaling of the perfect crystal. A free crystal's can differ much where the crystal is anisotropic or its atoms shift under pressure, and a small one even in sign. The strain energy is roughly what the even swelling would release, and hasn't been taken off.", "known_errors": "We found no sound measurement for this sort of guest and host, so these values are unchecked. In tests, a still finer mesh moved barriers by up to 0.04 eV (3%) in eight cases, harder datasets at 600 eV by up to 0.01 eV (1%) in six, and a self-consistent density by as much in five. The fine mesh's own correction can be 0.2 eV (about 10%), so the path that the coarse one chose may not be quite the lowest. The cell's size wasn't tested. Relaxation volumes come from the coarse mesh, and were up to 12% off for five interstitials, and probably about 20% for copper's vacancy, though one doubtful test gave 50%. A hop that seemed to lie well under the highest had only one single point, which can miss its top.", "doubts": ["Some of these results are doubtful; see the notes after them."], "host": {"name": "HfN", "structure": "rock salt", "space_group": "Fm-3m (225)", "r²SCAN lattice constants, Å": [4.522, 4.522, 4.522], "r²SCAN bulk modulus, under a uniform stretch with no relaxation, GPa": 291, "supercell": "128 sites, about 13 Å or more from their images", "formation energy, eV per atom": {"r²SCAN": -1.92, "r²SCAN+rVV10": -2.01, "PBEsol": -1.9, "RPBE": -1.49}, "r²SCAN mean Bader charges, e": {"Hf": 1.97, "N": -1.97}}, "traps": "In r²SCAN, the Hf vacancy binds this guest by 1.93 eV. In r²SCAN, the N vacancy binds this guest by 5.91 eV. With vacancies in equilibrium, r²SCAN has at most about 10^-17 of the guests as interstitials at 400 °C. So a measured diffusivity would be that much lower, unless the guest moves faster with vacancies, which wasn't calculated. Such traps lower the effective diffusivity, but not the steady permeation by interstitials.", "values": {"migration barrier in all three dimensions, eV": {"static": {"r²SCAN": 3.36, "r²SCAN+rVV10": 3.41, "PBEsol": 3.2, "RPBE": 2.95}, "with zero-point energies": {"r²SCAN": 3.35, "r²SCAN+rVV10": 3.4, "PBEsol": 3.19, "RPBE": 2.94}}, "agreement": "r²SCAN, r²SCAN+rVV10, PBEsol and RPBE put the lowest static barrier from 2.95 to 3.41 eV, a spread of 14% of r²SCAN's value.", "diffusivity": {"log₁₀ D, with D in m²/s": {"100 °C": {"r²SCAN": -52.9, "r²SCAN+rVV10": -53.6, "PBEsol": -50.7, "RPBE": -47.3}, "400 °C": {"r²SCAN": -32.6, "r²SCAN+rVV10": -33.0, "PBEsol": -31.4, "RPBE": -29.6}, "800 °C": {"r²SCAN": -23.2, "r²SCAN+rVV10": -23.5, "PBEsol": -22.5, "RPBE": -21.3}}, "activation energy at 400 °C, eV": {"r²SCAN": 3.36, "r²SCAN+rVV10": 3.41, "PBEsol": 3.2, "RPBE": 2.95}, "log₁₀ D₀ at 400 °C, with D₀ in m²/s": {"r²SCAN": -7.4, "r²SCAN+rVV10": -7.4, "PBEsol": -7.4, "RPBE": -7.4}}, "log₁₀ of the permeability, in atoms m⁻¹ s⁻¹": {"under S₂": {"100 °C": {"r²SCAN": -98.2, "r²SCAN+rVV10": -98.1, "PBEsol": -98.0, "RPBE": -93.0}, "400 °C": {"r²SCAN": -46.7, "r²SCAN+rVV10": -46.7, "PBEsol": -46.6, "RPBE": -43.9}, "800 °C": {"r²SCAN": -22.8, "r²SCAN+rVV10": -22.8, "PBEsol": -22.8, "RPBE": -21.0}}, "under H₂S and H₂": {"100 °C": {"r²SCAN": -106.1, "r²SCAN+rVV10": -106.0, "PBEsol": -107.9, "RPBE": -100.3}, "400 °C": {"r²SCAN": -50.1, "r²SCAN+rVV10": -50.0, "PBEsol": -51.1, "RPBE": -46.9}, "800 °C": {"r²SCAN": -24.0, "r²SCAN+rVV10": -24.0, "PBEsol": -24.6, "RPBE": -22.0}}}}, "the lowest form, in r²SCAN": {"form": "The guest is on a site of N, 0.02 Å from its centre. An atom of N (3.8 Å from the guest) lies off the sites, or shares one.", "guest's nearest atoms' distances, Å": {"Hf": [2.41, 2.43, 2.43, 2.43, 2.43, 2.43]}, "guest's Bader charge, e": -1.58, "guest's Bader volume, Å³": 17.3, "quanta of the guest's vibrations, meV": [54, 54, 55], "relaxation volume, Å³": 24.1, "strain energy of the fixed cell, eV": 0.36, "atoms around the guest (x y z from it, Å)": "Hf -0.06 0.06 -2.41; Hf -2.43 0.01 0.01; Hf -0.01 2.43 0.01; Hf -0.02 -2.43 0.06; Hf 2.43 0.02 0.06; Hf -0.02 0.02 2.43; N 2.26 -2.26 0.00; N -0.20 -2.45 -2.06; N 2.45 0.20 -2.06; N 2.25 0.00 2.30; N 0.00 -2.25 2.30; N -2.28 0.02 -2.26; N -0.02 2.28 -2.26; N -0.01 2.28 2.28; N -2.28 0.01 2.28; N 2.27 2.29 0.03; N -2.29 -2.27 0.03; N -2.28 2.28 0.01"}, "the highest saddle for travel in all three dimensions, in r²SCAN": {"on a hop in which": "the guest moves 1.67 Å and an atom of N moves 1.64 Å", "form": "The guest lies 1.35 Å from the nearest site, which is one of N. Site with no atom of its own within 0.7 Å: N (1.4 Å from the guest). An atom of N (2.2 Å from the guest) lies off the sites, or shares one.", "guest's nearest atoms' distances, Å": {"N": [2.19, 2.49, 2.49, 2.49], "Hf": [2.24, 2.24, 2.24, 2.42]}, "guest's Bader charge, e": -1.01, "guest's Bader volume, Å³": 14.1, "quanta of the guest's vibrations across the path, meV": [68, 68], "relaxation volume, Å³": 27.7, "strain energy of the fixed cell, eV": 0.47, "atoms around the guest (x y z from it, Å)": "N -1.26 1.26 1.26; Hf -0.94 -1.80 0.94; Hf 1.80 0.94 0.94; Hf -0.94 0.94 -1.80; Hf 1.40 -1.40 -1.40; N 1.64 -1.64 0.91; N -0.91 -1.64 -1.64; N 1.64 0.91 -1.64; Hf -0.78 0.78 3.14; Hf -3.14 0.78 0.78; Hf -0.78 3.14 0.78"}, "path": {"about": "These hops can be repeated without end, with any steps between forms that differ by under 0.35 Å, which are taken to have no barrier and aren't listed. Energies here are r²SCAN's with the quicker settings, which can be 0.1 eV or more off, over form A, which is the lowest. A form with no energy wasn't fully relaxed in DFT, and its shape may be a learned potential's.", "forms": {"A": {"energy, eV": 0.0, "form": "The guest is on a site of N, 0.02 Å from its centre. An atom of N (3.8 Å from the guest) lies off the sites, or shares one.", "guest's nearest atoms' distances, Å": {"Hf": [2.41, 2.43, 2.43, 2.43, 2.43, 2.43]}}, "B": {"energy, eV": null, "form": "The guest is on a site of N, 0.01 Å from its centre. Site with no atom of its own within 0.7 Å: N (3.2 Å from the guest). An atom of N (2.9 Å from the guest) lies off the sites, or shares one. An atom of N (3.6 Å from the guest) lies off the sites, or shares one.", "guest's nearest atoms' distances, Å": {"Hf": [2.43, 2.44, 2.44, 2.44, 2.44, 2.45], "N": [2.89]}}, "C": {"energy, eV": null, "form": "The guest is on a site of N, 0.02 Å from its centre. Site with no atom of its own within 0.7 Å: N (3.2 Å from the guest). An atom of N (2.5 Å from the guest) lies off the sites, or shares one. An atom of N (3.9 Å from the guest) lies off the sites, or shares one.", "guest's nearest atoms' distances, Å": {"Hf": [2.42, 2.43, 2.43, 2.43, 2.49, 2.49], "N": [2.46]}}, "D": {"energy, eV": 0.36, "form": "The guest is on a site of N, 0.27 Å from its centre. An atom of N (2.3 Å from the guest) lies off the sites, or shares one.", "guest's nearest atoms' distances, Å": {"N": [2.28], "Hf": [2.35, 2.35, 2.35, 2.52, 2.52, 2.52]}}, "E": {"energy, eV": null, "form": "The guest lies 1.94 Å from the nearest site, which is one of N.", "guest's nearest atoms' distances, Å": {"Hf": [2.25, 2.25, 2.25, 2.25], "N": [2.3, 2.31, 2.31, 2.31]}}}, "hops": [{"from": "A", "to": "B", "top, eV": null, "note": "No saddle was shown to join these forms. The path is a learned potential's or a straight one, which DFT checked only by single points."}, {"from": "B", "to": "C", "top, eV": null, "note": "No saddle was shown to join these forms. The path is a learned potential's or a straight one, which DFT checked only by single points."}, {"from": "C", "to": "B", "top, eV": null, "note": "No saddle was shown to join these forms. The path is a learned potential's or a straight one, which DFT checked only by single points."}, {"from": "B", "to": "D", "top, eV": null, "note": "No saddle was shown to join these forms. The path is a learned potential's or a straight one, which DFT checked only by single points."}, {"from": "D", "to": "E", "in which": "the guest moves 1.67 Å and an atom of N moves 1.64 Å", "top, eV": 3.44}, {"from": "E", "to": "D", "in which": "the guest moves 1.67 Å and an atom of N moves 1.64 Å", "top, eV": 3.44}, {"from": "D", "to": "B", "top, eV": null, "note": "No saddle was shown to join these forms. The path is a learned potential's or a straight one, which DFT checked only by single points."}, {"from": "B", "to": "A", "top, eV": null, "note": "No saddle was shown to join these forms. The path is a learned potential's or a straight one, which DFT checked only by single points."}]}, "notes_on_the_results": {"doubts": ["In the lowest interstitial at least one of the host's atoms has left its own site, which may take a high barrier. The values assume that such an atom stays near, though it may go off altogether and leave the guest with a vacancy. By the quicker settings, the guest in the undisturbed crystal lies about 3.2 eV higher, and would have a higher solution energy, a stronger binding to vacancies and perhaps a lower barrier, by up to that much.", "The fixed cell holds 0.36 eV of strain with the lowest interstitial, and in a larger one its energy would probably be lower by half of that or more.", "The fixed cell holds 0.47 eV of strain with the highest saddle, and in a larger one its energy would probably be lower by half of that or more.", "So high a barrier has many rival paths, and may be too high."]}, "run_times": ["a perfect crystal, relaxed in r²SCAN in VASP, 3 runs (2 atoms): 105 to 262 s each on 32 vCPUs (AMD EPYC, Intel Xeon).", "a perfect crystal, relaxed in PBEsol in VASP, 2 runs (2 atoms): 87 to 167 s each on 32 vCPUs (AMD EPYC).", "a perfect crystal, relaxed in RPBE in VASP, 2 runs (2 atoms): 69 to 115 s each on 32 vCPUs (AMD EPYC).", "a perfect crystal, relaxed in r²SCAN+rVV10 in VASP, 2 runs (2 atoms): 176 to 200 s each on 32 vCPUs (AMD EPYC).", "a reference gas, relaxed in r²SCAN in VASP, with its vibrations, 4 runs (2 to 3 atoms): 197 to 384 s each on 16 vCPUs (AMD EPYC).", "a reference gas, relaxed in PBEsol in VASP, with its vibrations, 4 runs (2 to 3 atoms): 131 to 232 s each on 16 vCPUs (AMD EPYC).", "a reference gas, relaxed in RPBE in VASP, with its vibrations, 4 runs (2 to 3 atoms): 90 to 222 s each on 16 vCPUs (AMD EPYC, Intel Xeon).", "a reference gas, relaxed in r²SCAN+rVV10 in VASP, with its vibrations, 4 runs (2 to 3 atoms): 550 to 1,448 s each on 16 vCPUs (AMD EPYC, Intel Xeon).", "single points in r²SCAN and r²SCAN+rVV10 in VASP, with Bader charges by critic2, and r²SCAN's levels on the fine mesh, 3 runs (128 to 129 atoms): 4,753 to 7,785 s each on 32 vCPUs (AMD EPYC, Intel Xeon).", "a PBEsol single point in VASP, on the coarse mesh, 3 runs (128 to 129 atoms): 1,305 to 2,064 s each on 16 vCPUs (AMD EPYC).", "a RPBE single point in VASP, on the coarse mesh, 3 runs (128 to 129 atoms): 1,563 to 1,927 s each on 16 vCPUs (AMD EPYC).", "a search for forms and paths with the learned potential PET-OMat-S 1.0, which only proposes structures (129 atoms): 2,929 s on 8 vCPUs (AMD EPYC).", "a search for forms and paths with the learned potential PET-MAD-S 1.6, which only proposes structures (129 atoms): 2,662 s on 8 vCPUs (AMD EPYC).", "the choice of the next runs, with any further paths from the learned potential PET-OMat-S 1.0, 9 runs: 2 to 8 s each on 4 vCPUs (AMD EPYC, Intel Xeon).", "a r²SCAN single point in VASP, to screen a proposed structure, 28 runs (129 atoms): 548 to 2,442 s each on 16 vCPUs (AMD EPYC, Intel Xeon).", "a r²SCAN relaxation in VASP, with the guest's force constants, 2 runs (129 atoms): 2,380 to 2,699 s each on 32 vCPUs (AMD EPYC, Intel Xeon).", "a r²SCAN search for a saddle in VASP, with the guest's force constants and a descent to its ends, 2 runs (129 atoms): 2,519 to 3,567 s each on 32 vCPUs (AMD EPYC, Intel Xeon).", "a r²SCAN search for a saddle in VASP, from an elastic band, with the guest's force constants and a descent to its ends, 2 runs (129 atoms): 21,804 to 45,884 s each on 32 vCPUs (AMD EPYC).", "PBEsol single points in VASP, with and without spin, 2 runs (129 atoms): 2,058 to 2,131 s each on 16 vCPUs (AMD EPYC)."]}